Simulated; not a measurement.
{"material": "amorphous Ge₃₈Sb₂₁Se₄₁", "family": "chalcogenide glasses", "design": {"Ge": 38, "As": 0, "Sb": 21, "Si": 0, "Ga": 0, "chalcogens": {"Se": 100}}, "nominal_atomic_percent": {"Ge": 38, "Sb": 21, "Se": 41.0}, "method": "One small cell of this glass, which a learned potential quenched from the melt. r²SCAN-D3 in the DFT code relaxed the atoms without spin, in a cell whose volume the potential had set, and HSE06 was run on the result. A gap lies between a cell's highest filled and lowest empty levels at Γ. The gap without tail states leaves about four orbitals per hundred atoms out of each band. The formation energy is from the elements' crystals, with no correction. The quench is many orders of magnitude faster than any real melt's, and the glass has no hydrogen or pores, so a deposited film may be denser or lighter. This composition may crystallise or unmix when it is really melted. In tests r²SCAN-D3 lowered the potential's resting cells by 20 to 75 meV/atom, so the potential's structures are approximate.", "check_against_measurements": "None of these values has been checked against measurements.", "atoms_in_the_cell": {"Ge": 30, "Sb": 16, "Se": 32}, "shows_crystalline_order": false, "formation_energy_ev_per_atom": -0.08, "r2scan_gap_ev": 0.289, "r2scan_gap_without_tail_states_ev": 1.4, "hse06_gap_ev": 0.534, "hse06_gap_without_tail_states_ev": 1.752, "relaxation": {"converged": true, "steps": 16, "energy_change_ev": -2.341, "largest_force_left_ev_per_angstrom": 0.056}, "structure_from_the_learned_potential": {"cubic_cell_side_angstrom": 13.03, "positions_angstrom": {"Ge": [[8.435, 12.919, 12.199], [9.999, 4.677, 8.382], [10.15, 2.748, 6.577], [12.19, 7.624, 6.476], [11.651, 12.083, 5.592], [10.258, 0.954, 4.699], [7.746, 10.805, 5.83], [2.274, 12.666, 12.454], [9.93, 10.93, 6.956], [10.072, 2.121, 2.476], [3.467, 5.026, 9.512], [11.32, 4.122, 3.043], [0.409, 3.585, 8.596], [11.822, 8.17, 4.004], [3.533, 5.98, 1.31], [3.772, 4.848, 3.541], [1.52, 8.896, 1.611], [0.132, 11.354, 12.429], [9.131, 12.398, 8.788], [1.789, 11.776, 8.823], [12.059, 1.756, 7.814], [6.295, 9.98, 2.458], [4.387, 0.315, 5.34], [8.614, 6.019, 11.494], [12.275, 10.586, 3.752], [7.498, 5.956, 0.717], [10.961, 12.31, 0.22], [0.397, 1.177, 2.663], [5.462, 0.366, 0.884], [0.482, 12.985, 6.955]], "Sb": [[2.818, 3.4, 7.502], [4.641, 2.223, 3.067], [2.583, 3.718, 11.721], [7.666, 0.263, 4.826], [7.053, 3.549, 3.993], [9.594, 9.074, 0.302], [3.091, 7.727, 6.88], [9.695, 7.183, 2.529], [12.316, 5.972, 8.729], [11.111, 0.631, 10.047], [8.183, 6.411, 7.396], [5.435, 10.544, 7.198], [1.984, 5.353, 5.582], [7.871, 1.385, 7.491], [7.886, 3.149, 1.283], [6.067, 4.436, 9.758]], "Se": [[0.574, 3.6, 3.255], [2.258, 1.483, 0.997], [5.9, 5.92, 3.896], [0.23, 8.967, 12.661], [4.321, 10.944, 4.895], [0.758, 7.182, 3.093], [1.959, 0.975, 5.381], [3.795, 8.363, 1.221], [4.988, 0.028, 7.755], [6.419, 4.424, 7.162], [7.491, 12.173, 1.511], [1.357, 11.006, 2.712], [10.359, 7.585, 11.32], [7.889, 9.086, 4.192], [11.071, 5.488, 1.11], [10.374, 8.731, 7.73], [7.032, 8.597, 0.292], [11.634, 1.592, 0.685], [1.583, 5.677, 13.029], [12.548, 11.407, 10.027], [4.208, 11.459, 0.069], [0.97, 9.244, 6.692], [0.145, 3.277, 10.949], [9.376, 3.885, 10.58], [5.298, 5.074, 12.943], [10.363, 4.969, 5.058], [2.665, 0.564, 10.293], [6.982, 6.931, 9.78], [10.457, 11.428, 2.445], [2.709, 7.24, 9.412], [7.889, 11.255, 10.478], [6.451, 1.415, 11.941]]}}, "structure_relaxed_by_dft": {"cubic_cell_side_angstrom": 13.03, "positions_angstrom": {"Ge": [[7.981, 0.245, 11.492], [10.032, 4.858, 8.353], [10.208, 2.91, 6.814], [12.228, 7.696, 6.543], [11.775, 12.008, 5.678], [10.268, 0.191, 4.009], [7.739, 10.754, 5.708], [2.213, 12.851, 12.472], [9.934, 10.851, 6.846], [10.028, 2.006, 2.325], [3.442, 5.334, 9.656], [11.238, 3.95, 3.068], [0.509, 3.681, 8.59], [11.852, 8.101, 4.076], [3.598, 5.834, 1.564], [3.886, 4.699, 3.767], [1.674, 8.885, 1.783], [0.166, 11.389, 12.512], [9.238, 12.496, 8.514], [1.837, 11.732, 8.974], [12.176, 1.815, 7.859], [6.344, 10.167, 2.028], [4.074, 0.334, 5.469], [8.685, 5.81, 11.67], [12.454, 10.482, 3.905], [7.47, 5.661, 1.02], [10.801, 12.184, 0.111], [0.308, 1.082, 2.449], [5.635, 0.607, 0.662], [0.545, 12.994, 7.082]], "Sb": [[3.041, 3.607, 7.698], [4.651, 2.01, 3.365], [2.465, 3.9, 11.682], [7.705, 0.123, 4.629], [7.123, 3.238, 4.099], [9.663, 8.966, 0.287], [3.204, 7.87, 6.679], [9.734, 7.208, 2.642], [12.421, 6.063, 8.728], [11.162, 0.566, 10.026], [8.054, 6.534, 7.504], [5.455, 10.673, 7.201], [2.092, 5.359, 5.697], [7.968, 1.44, 7.174], [7.719, 2.797, 1.321], [5.997, 4.623, 9.934]], "Se": [[0.434, 3.386, 3.445], [2.131, 1.702, 0.91], [6.125, 5.685, 3.925], [0.707, 9.024, 12.636], [4.249, 11.05, 4.893], [0.8, 7.16, 3.175], [1.819, 1.046, 5.366], [3.97, 8.203, 1.938], [4.9, 0.156, 7.732], [6.194, 4.69, 7.292], [7.658, 12.216, 0.861], [1.411, 11.034, 2.752], [10.521, 7.335, 11.527], [7.578, 9.127, 3.995], [11.104, 5.474, 1.258], [10.503, 8.789, 7.876], [7.103, 8.46, 0.336], [11.563, 1.521, 0.566], [1.601, 5.64, 0.325], [12.58, 11.262, 10.073], [4.104, 11.69, 0.289], [1.015, 9.313, 6.641], [13.016, 3.724, 10.94], [9.377, 3.852, 10.431], [5.273, 4.914, 0.122], [10.267, 4.712, 5.114], [2.252, 0.76, 10.282], [7.174, 7.019, 9.983], [10.56, 11.303, 2.521], [2.901, 7.596, 9.228], [7.686, 11.357, 9.926], [5.744, 1.3, 11.384]]}}, "run_times": ["a learned potential's quench at 0.5 K/ps in LAMMPS, 4 melts to a run, 4 runs (400 atoms): 5,641 to 7,842 s each on 4 vCPUs (AMD EPYC).", "a learned potential's quench of 6 small cells in LAMMPS (78 atoms): 261 s on 4 vCPUs (AMD EPYC).", "r²SCAN-D3 relaxation, 6 runs (78 to 83 atoms): 113 to 517 s each on 16 vCPUs (Intel Xeon).", "r²SCAN-D3 single point, 6 runs (78 to 83 atoms): 12 to 19 s each on 16 vCPUs (Intel Xeon).", "HSE06 single point, 6 runs (78 to 83 atoms): 37 to 75 s each on 16 vCPUs (Intel Xeon)."]}